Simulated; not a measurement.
{"property": "nucleation of a metal on a surface: a small cluster, flat against heaped", "metal": "Al", "atoms": 2, "substrate": "bare TiN(100)", "series": ["Al clusters on bare TiN(100), by the number of atoms", "Clusters of 2 atoms on bare TiN(100), by the metal", "Clusters of 2 Al atoms, by the substrate"], "slab": "The slab was cut from the bulk crystal, with 4 atomic layers. The lowest 2 are held at the bulk's places. Its cell has 104 atoms. ", "method": "Plane-wave PAW DFT, with a dipole correction, a 3×3 k-mesh and 0.15 eV of Gaussian smearing, from which the energies are extrapolated to none. r²SCAN+rVV10 (cutoff 510 eV) chose the structures. RPBE (510 eV) and PBEsol (510 eV) relaxed those again wherever they give a value, with no wider search. All are on r²SCAN+rVV10's lattice. In the DFT code each final energy had a search for lower electronic states with collinear spins, which doesn't try every magnetic order. There is no spin–orbit, zero-point or thermal term, and no vibrations were calculated. The free atom is in each method's lowest state, which needn't be the real atom's.", "search": "The learned potentials PET-MAD-S v1.6.0 and PET-OMat-S v1.0.0 (with D3) and a third one relaxed 350 random, grown and altered starts, and any that split or came within 4.3 Å of its periodic image was dropped. r²SCAN+rVV10 at 450 eV on a 2×2 k-mesh shifted off Γ began to relax 4 of their low structures, and went on with 1, of which 1 had the full settings. A potential also chose some of the relaxations' steps, but every structure here ends on DFT's own forces (at most 0.06 eV/Å, or 0.08 in the other relaxed methods).", "definitions": "A cluster is heaped if an atom sits on top of others, or stands over 1.2 Å above one and clearly further from the slab, so an upright one counts. Any other is called flat, and can be tilted, puckered or even three-dimensional. Either may be a saddle. One under which a bond of the slab has parted counts apart, as reacted. Reactions, alloying and defects weren't searched for. But for their difference, the energies are of the lower of flat and heaped, and a positive binding is a gain.", "known_errors": "This method missed our own marks against measurements. In r²SCAN+rVV10, dimers' binding on metals had a median error of 47% (0.09 eV; always guessing the measured median gives 34%), too strong in 6 of 14, with the right sign in 10 of 11 changes over 0.1 eV. Lone atoms' binding, nearly all on metals, had a median error of 26% (0.53 eV; always guessing the measured median gives 15%), too strong in 21 of 26, with the right sign in 48 of 62 changes over 0.1 eV. Whether the flat cluster of six is the lower gave the observed wetting in 50 of 59 pairs, and wrongly said 'wets' in 9 and 'does not wet' in 0, while guessing that metals alone are wetted gets 50. No nitride, silica or passivated face was among these. A search of twice the effort from another seed, on 25 random pairs of this sort, ended over 0.1 eV lower for 8 of 129 structures and as much higher for 1 (by at most 1.2 eV, or 11% of that one's binding against free atoms). It found 6 forms that the first hadn't, and missed 3. With a denser mesh (and a metal one layer thicker) or a wider sheet, the binding per atom of 12 clusters of four against free atoms moved by at most 0.09 eV (2%). Heaped less flat moved by at most 0.11 eV (10% of its mean size), but for one case whose new search missed the lowest heap, by 2.0 eV.", "energies_eV": {"binding per atom, against lone adatoms": {"r²SCAN+rVV10": 0.4, "RPBE": 0.39, "PBEsol": 0.42}, "binding of the last atom, against a lone adatom": {"r²SCAN+rVV10": 0.8, "RPBE": 0.79, "PBEsol": 0.84}, "energy per atom over the bulk metal": {"r²SCAN+rVV10": 0.49, "RPBE": 0.67, "PBEsol": 0.58}, "binding per atom, against free atoms": {"r²SCAN+rVV10": 3.25, "RPBE": 2.49, "PBEsol": 3.23}}, "agreement_on_the_sign": {"binding per atom, against lone adatoms": "all 3 methods agree"}, "forms_not_found": {"heaped": "Of the heaped structures that r²SCAN+rVV10 followed, 1 became flat."}, "structures_in_r²SCAN+rVV10": {"surface_cell_ang": [[10.77, 0.0], [0.0, 10.77]], "flat": {"shape": "a line", "raised_atoms": 0, "distances_between_neighbours_ang": [2.77], "each_atom's_nearest_in_the_slab_ang": ["N 1.94", "N 1.94"], "heights_over_the_clean_slab's_highest_atom_but_H_ang": [1.87, 1.87], "largest_move_of_a_slab_atom_but_H_ang": 0.13, "bader_charge_e": 0.66, "atoms'_Hirshfeld_moments_muB": [0.0, 0.0], "moment_of_the_cell_muB": 0.0, "work_function_eV": 3.81, "binding_within_the_cluster_lifted_off_and_frozen_eV": 1.63, "binding_of_that_frozen_cluster_to_the_slab_eV": 4.87, "distance_to_its_periodic_image_ang": 8.6, "atoms_from_its_middle_ang": ["Al 0.77 1.15 0.00", "Al -0.77 -1.15 0.00"], "nearest_slab_atoms_ang": ["N 0.82 1.22 -1.94", "N -0.82 -1.22 -1.94", "Ti -1.33 0.89 -1.95", "Ti 1.33 -0.89 -1.95", "Ti 2.94 1.67 -1.95", "Ti -2.94 -1.67 -1.95", "Ti 0.41 3.36 -1.95", "Ti -0.41 -3.36 -1.95"]}}, "lone_adatom": {"binding_against_the_free_atom_eV": {"r²SCAN+rVV10": 2.85, "RPBE": 2.09, "PBEsol": 2.81}, "in_r²SCAN+rVV10": {"each_atom's_nearest_in_the_slab_ang": ["N 1.91"], "heights_over_the_clean_slab's_highest_atom_but_H_ang": [1.85], "largest_move_of_a_slab_atom_but_H_ang": 0.09, "bader_charge_e": 0.39, "atoms'_Hirshfeld_moments_muB": [0.0], "moment_of_the_cell_muB": 0.0, "work_function_eV": 3.47}}, "free_atom's_unpaired_electrons": {"r²SCAN+rVV10": 1.0, "RPBE": 1.0, "PBEsol": 1.0}, "bulk_metal_cohesive_energy_eV": {"r²SCAN+rVV10": 3.74, "RPBE": 3.16, "PBEsol": 3.81}, "clean_slab_in_r²SCAN+rVV10": {"work_function_eV": 2.77}, "run_times": ["relaxations with a learned potential, and not DFT, 3 runs (105 to 106 atoms): 6 to 11 s each on one shared H100.", "search for a cluster's structures on the learned potential PET-MAD-S v1.6.0, 2 runs (105 to 106 atoms): 161 to 255 s each on 8 vCPUs (AMD EPYC, Intel Xeon).", "search for a cluster's structures on the learned potential PET-OMat-S v1.0.0, 2 runs (105 to 106 atoms): 176 to 207 s each on 8 vCPUs (AMD EPYC).", "r²SCAN+rVV10 points of a first look at a cluster, in the DFT code, 2 runs (105 to 106 atoms): 70 to 83 s each on 8 vCPUs (AMD EPYC).", "r²SCAN+rVV10 points of a first look at a cluster (first steps chosen on PET-MAD-S v1.6.0, corrected to them), in the DFT code, 2 runs (105 to 106 atoms): 88 to 90 s each on 8 vCPUs (AMD EPYC).", "r²SCAN+rVV10 points of a first look at a cluster (first steps chosen on PET-OMat-S v1.0.0, corrected to them), in the DFT code, 3 runs (105 to 106 atoms): 87 to 98 s each on 8 vCPUs (AMD EPYC).", "r²SCAN+rVV10 points that relax a cluster, with the search for lower states (first steps chosen on PET-MAD-S v1.6.0, corrected to them), in the DFT code (106 atoms): 308 s on 32 vCPUs (AMD EPYC).", "RPBE points that relax a cluster, with the search for lower states (first steps chosen on PET-MAD-S v1.6.0, corrected to them), in the DFT code (106 atoms): 269 s on 32 vCPUs (AMD EPYC).", "PBEsol points that relax a cluster, with the search for lower states (first steps chosen on PET-MAD-S v1.6.0, corrected to them), in the DFT code (106 atoms): 219 s on 32 vCPUs (AMD EPYC).", "r²SCAN+rVV10 single points of a cluster lifted off its slab, with the search for lower states, in the DFT code (2 atoms): 107 s on 8 vCPUs (AMD EPYC).", "r²SCAN+rVV10 relaxation of a clean slab (104 atoms): 848 s on 16 vCPUs (AMD EPYC).", "test of whether clusters break a slab's bonds, on the learned potential PET-MAD-S v1.6.0 (108 atoms): 346 s on 4 vCPUs (AMD EPYC).", "test of whether clusters break a slab's bonds, on the learned potential PET-OMat-S v1.0.0 (108 atoms): 210 s on 4 vCPUs (AMD EPYC).", "drawing of a cluster's random starts, 14 runs (105 to 110 atoms): 1 to 5 s each on 4 vCPUs (AMD EPYC, Intel Xeon).", "r²SCAN+rVV10 points that relax a cluster, with the search for lower states (first steps chosen on PET-OMat-S v1.0.0, corrected to them), in the DFT code (105 atoms): 455 s on 32 vCPUs (AMD EPYC).", "RPBE relaxation of a clean slab, 2 runs (104 atoms): 47 to 375 s each on 16 vCPUs (AMD EPYC).", "RPBE points that relax a cluster, with the search for lower states (first steps chosen on PET-OMat-S v1.0.0, corrected to them), in the DFT code (105 atoms): 313 s on 32 vCPUs (Intel Xeon).", "PBEsol relaxation of a clean slab, 2 runs (104 atoms): 39 to 333 s each on 16 vCPUs (AMD EPYC).", "PBEsol points that relax a cluster, with the search for lower states (first steps chosen on PET-OMat-S v1.0.0, corrected to them), in the DFT code (105 atoms): 168 s on 32 vCPUs (AMD EPYC).", "r²SCAN+rVV10 single point of a clean slab, with the search for lower states, in the DFT code (104 atoms): 805 s on 16 vCPUs (AMD EPYC).", "r²SCAN+rVV10 states of a free atom in the DFT code (1 atoms): 249 s on 8 vCPUs (AMD EPYC).", "r²SCAN+rVV10 relaxation of a bulk metal in the DFT code (1 atoms): 8 s on 8 vCPUs (AMD EPYC).", "RPBE single point of a clean slab, with the search for lower states, in the DFT code (104 atoms): 346 s on 16 vCPUs (AMD EPYC).", "RPBE states of a free atom in the DFT code (1 atoms): 42 s on 8 vCPUs (AMD EPYC).", "RPBE relaxation of a bulk metal in the DFT code (1 atoms): 9 s on 8 vCPUs (AMD EPYC).", "PBEsol single point of a clean slab, with the search for lower states, in the DFT code (104 atoms): 349 s on 16 vCPUs (AMD EPYC).", "PBEsol states of a free atom in the DFT code (1 atoms): 78 s on 8 vCPUs (AMD EPYC).", "PBEsol relaxation of a bulk metal in the DFT code (1 atoms): 6 s on 8 vCPUs (AMD EPYC)."]}